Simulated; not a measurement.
{"series": "Paramagnetic pairs with Fe on a site of Ga in β-Ga₂O₃, at the charge +1", "what_changes": "its partner (a small v is a vacancy)", "about": "These values are gathered from the members' own records, and the series may have further members that aren't given here. A pair of members is compared in the methods that have both. The methods disagree on it if two put it in opposite orders, each by more than any stated margin, and it's otherwise too close to tell if one is within that margin. Signs are counted likewise. A percentage is null where the mean size is within the margin. Agreement between methods doesn't show that they're right.", "quantities": [{"quantity": "the principal hyperfine coupling of ⁶⁹Ga, for the shell and along the axis where it's largest in HSE06, in MHz", "methods_and_checks": ["These are calculated by DFT in VASP, in HSE06, a dielectric-dependent PBE0, r²SCAN and PBEsol, all at HSE06's static structure, with no spin–orbit coupling. Even in the hybrids, a small isotropic part can be off by tens of per cent or more for that reason, as each record's tests on radicals show. Each cell has one k-point. For the same spin density a coupling goes as 1/S. Against measured couplings, HSE06's median error in size was 7% for nuclei other than transition-metal guests' own, which passed our check, and 39% for those, which missed it: d³ and d⁵ ions were too small, and the d⁷ and d⁸ ions of Co, Ni and Cu too large."], "members": [{"member": "Al_Ga, S = 2", "note": "on site 2 of Ga's 2 kinds (6 O at a mean 2.00 Å in the crystal) and site 2 of Ga's 2 kinds (6 O at a mean 2.00 Å in the crystal); another state is close", "HSE06": 9.48, "DD-PBE0": 9.48, "r²SCAN": 9.53, "PBEsol": 9.87}, {"member": "C_O, S = 2", "note": "on site 2 of Ga's 2 kinds (6 O at a mean 2.00 Å in the crystal) and site 3 of O's 3 kinds (3 Ga at a mean 1.87 Å in the crystal); has opposed spins", "HSE06": 14.9, "DD-PBE0": 14.3, "r²SCAN": 23.2, "PBEsol": 31.0}, {"member": "Ca_Ga, S = 3/2", "note": "on site 2 of Ga's 2 kinds (6 O at a mean 2.00 Å in the crystal) and site 2 of Ga's 2 kinds (6 O at a mean 2.00 Å in the crystal); another state is close", "HSE06": 8.34, "DD-PBE0": 8.78, "r²SCAN": 4.61, "PBEsol": 4.17}, {"member": "Cl_O, S = 5/2", "note": "on site 1 of O's 3 kinds (3 Ga at a mean 1.91 Å in the crystal) and site 2 of Ga's 2 kinds (6 O at a mean 2.00 Å in the crystal)", "HSE06": 8.01, "DD-PBE0": 7.87, "r²SCAN": 10.0, "PBEsol": 13.4}, {"member": "F_O, S = 5/2", "note": "on site 1 of O's 3 kinds (3 Ga at a mean 1.91 Å in the crystal) and site 2 of Ga's 2 kinds (6 O at a mean 2.00 Å in the crystal)", "HSE06": 8.22, "DD-PBE0": 8.07, "r²SCAN": 10.1, "PBEsol": 13.3}, {"member": "Ge_Ga, S = 5/2", "note": "on site 1 of Ga's 2 kinds (4 O at a mean 1.84 Å in the crystal) and site 2 of Ga's 2 kinds (6 O at a mean 2.00 Å in the crystal)", "HSE06": 6.76, "DD-PBE0": 6.62, "r²SCAN": 8.23, "PBEsol": 11.2}, {"member": "H_i, S = 5/2", "note": "on site 2 of Ga's 2 kinds (6 O at a mean 2.00 Å in the crystal)", "HSE06": 7.53, "DD-PBE0": 7.39, "r²SCAN": 9.14, "PBEsol": 12.1}, {"member": "Hf_Ga, S = 5/2", "note": "on site 2 of Ga's 2 kinds (6 O at a mean 2.00 Å in the crystal) and site 2 of Ga's 2 kinds (6 O at a mean 2.00 Å in the crystal)", "HSE06": 7.01, "DD-PBE0": 6.86, "r²SCAN": 8.53, "PBEsol": 11.5}, {"member": "In_Ga, S = 2", "note": "on site 2 of Ga's 2 kinds (6 O at a mean 2.00 Å in the crystal) and site 2 of Ga's 2 kinds (6 O at a mean 2.00 Å in the crystal); another state is close", "HSE06": 12.8, "DD-PBE0": 12.9, "r²SCAN": 12.2, "PBEsol": 12.9}, {"member": "Li_Ga, S = 3", "note": "on site 1 of Ga's 2 kinds (4 O at a mean 1.84 Å in the crystal) and site 2 of Ga's 2 kinds (6 O at a mean 2.00 Å in the crystal)", "HSE06": -13.7, "DD-PBE0": -13.6, "r²SCAN": -14.0, "PBEsol": -12.5}, {"member": "Li_i, S = 5/2", "note": "on site 2 of Ga's 2 kinds (6 O at a mean 2.00 Å in the crystal)", "HSE06": 6.88, "DD-PBE0": 6.74, "r²SCAN": 8.39, "PBEsol": 11.4}, {"member": "Mg_Ga, S = 3/2", "note": "on site 2 of Ga's 2 kinds (6 O at a mean 2.00 Å in the crystal) and site 2 of Ga's 2 kinds (6 O at a mean 2.00 Å in the crystal); another state is close", "HSE06": 10.3, "DD-PBE0": 10.7, "r²SCAN": 7.08, "PBEsol": 7.27}, {"member": "N_O, S = 5/2", "note": "on site 2 of Ga's 2 kinds (6 O at a mean 2.00 Å in the crystal) and site 3 of O's 3 kinds (3 Ga at a mean 1.87 Å in the crystal)", "HSE06": 7.78, "DD-PBE0": 7.61, "r²SCAN": 9.72, "PBEsol": 12.9}, {"member": "Si_Ga, S = 5/2", "note": "on site 1 of Ga's 2 kinds (4 O at a mean 1.84 Å in the crystal) and site 2 of Ga's 2 kinds (6 O at a mean 2.00 Å in the crystal)", "HSE06": 6.01, "DD-PBE0": 5.89, "r²SCAN": 7.31, "PBEsol": 10.1}, {"member": "Sn_Ga, S = 5/2", "note": "on site 2 of Ga's 2 kinds (6 O at a mean 2.00 Å in the crystal) and site 2 of Ga's 2 kinds (6 O at a mean 2.00 Å in the crystal)", "HSE06": 6.45, "DD-PBE0": 6.32, "r²SCAN": 7.83, "PBEsol": 10.7}, {"member": "Zn_Ga, S = 3/2", "note": "on site 1 of Ga's 2 kinds (4 O at a mean 1.84 Å in the crystal) and site 2 of Ga's 2 kinds (6 O at a mean 2.00 Å in the crystal); another state is close", "HSE06": 12.0, "DD-PBE0": 12.3, "r²SCAN": 11.6, "PBEsol": 16.0}, {"member": "Zr_Ga, S = 5/2", "note": "on site 2 of Ga's 2 kinds (6 O at a mean 2.00 Å in the crystal) and site 2 of Ga's 2 kinds (6 O at a mean 2.00 Å in the crystal); a small coupling of Zr is rough", "HSE06": 7.05, "DD-PBE0": 6.9, "r²SCAN": 8.61, "PBEsol": 11.7}], "agreement": {"margin": 1.0, "all methods": {"on_each_member's_sign": {"agree": 17, "disagree": 0}, "on_each_pair's_order": {"agree": 69, "disagree": 27, "too_close_to_tell": 40}}, "DD-PBE0 against HSE06": {"on_each_member's_sign": {"agree": 17, "disagree": 0}, "on_each_pair's_order": {"agree": 99, "disagree": 0, "too_close_to_tell": 37}, "mean_difference": -0.0406, "mean_absolute_difference_as_percent_of_the_mean_size": 2.2, "mean_absolute_difference_in_changes_between_members_as_percent_of_their_mean_size": 5.1}, "r²SCAN against HSE06": {"on_each_member's_sign": {"agree": 17, "disagree": 0}, "on_each_pair's_order": {"agree": 79, "disagree": 14, "too_close_to_tell": 43}, "mean_difference": 0.956, "mean_absolute_difference_as_percent_of_the_mean_size": 21.4, "mean_absolute_difference_in_changes_between_members_as_percent_of_their_mean_size": 49.9}, "PBEsol against HSE06": {"on_each_member's_sign": {"agree": 17, "disagree": 0}, "on_each_pair's_order": {"agree": 71, "disagree": 24, "too_close_to_tell": 41}, "mean_difference": 3.6, "mean_absolute_difference_as_percent_of_the_mean_size": 49.3, "mean_absolute_difference_in_changes_between_members_as_percent_of_their_mean_size": 84.5}}}, {"quantity": "the principal hyperfine coupling of ¹⁷O, for the shell and along the axis where it's largest in HSE06, in MHz", "methods_and_checks": ["These are calculated by DFT in VASP, in HSE06, a dielectric-dependent PBE0, r²SCAN and PBEsol, all at HSE06's static structure, with no spin–orbit coupling. Even in the hybrids, a small isotropic part can be off by tens of per cent or more for that reason, as each record's tests on radicals show. Each cell has one k-point. For the same spin density a coupling goes as 1/S. Against measured couplings, HSE06's median error in size was 7% for nuclei other than transition-metal guests' own, which passed our check, and 39% for those, which missed it: d³ and d⁵ ions were too small, and the d⁷ and d⁸ ions of Co, Ni and Cu too large."], "members": [{"member": "Al_Ga, S = 2", "note": "on site 2 of Ga's 2 kinds (6 O at a mean 2.00 Å in the crystal) and site 2 of Ga's 2 kinds (6 O at a mean 2.00 Å in the crystal); another state is close", "HSE06": -29.1, "DD-PBE0": -29.2, "r²SCAN": -31.5, "PBEsol": -26.1}, {"member": "C_O, S = 2", "note": "on site 2 of Ga's 2 kinds (6 O at a mean 2.00 Å in the crystal) and site 3 of O's 3 kinds (3 Ga at a mean 1.87 Å in the crystal); has opposed spins", "HSE06": -20.5, "DD-PBE0": -20.6, "r²SCAN": -22.7, "PBEsol": -18.5}, {"member": "Ca_Ga, S = 3/2", "note": "on site 2 of Ga's 2 kinds (6 O at a mean 2.00 Å in the crystal) and site 2 of Ga's 2 kinds (6 O at a mean 2.00 Å in the crystal); another state is close", "HSE06": -26.9, "DD-PBE0": -27.4, "r²SCAN": -28.2, "PBEsol": -20.6}, {"member": "Cl_O, S = 5/2", "note": "on site 1 of O's 3 kinds (3 Ga at a mean 1.91 Å in the crystal) and site 2 of Ga's 2 kinds (6 O at a mean 2.00 Å in the crystal)", "HSE06": -20.2, "DD-PBE0": -20.2, "r²SCAN": -22.4, "PBEsol": -19.3}, {"member": "F_O, S = 5/2", "note": "on site 1 of O's 3 kinds (3 Ga at a mean 1.91 Å in the crystal) and site 2 of Ga's 2 kinds (6 O at a mean 2.00 Å in the crystal)", "HSE06": -19.6, "DD-PBE0": -19.6, "r²SCAN": -22.0, "PBEsol": -19.3}, {"member": "Ge_Ga, S = 5/2", "note": "on site 1 of Ga's 2 kinds (4 O at a mean 1.84 Å in the crystal) and site 2 of Ga's 2 kinds (6 O at a mean 2.00 Å in the crystal)", "HSE06": -19.6, "DD-PBE0": -19.6, "r²SCAN": -21.7, "PBEsol": -19.8}, {"member": "H_i, S = 5/2", "note": "on site 2 of Ga's 2 kinds (6 O at a mean 2.00 Å in the crystal)", "HSE06": -18.7, "DD-PBE0": -18.6, "r²SCAN": -20.8, "PBEsol": -18.2}, {"member": "Hf_Ga, S = 5/2", "note": "on site 2 of Ga's 2 kinds (6 O at a mean 2.00 Å in the crystal) and site 2 of Ga's 2 kinds (6 O at a mean 2.00 Å in the crystal)", "HSE06": -19.3, "DD-PBE0": -19.3, "r²SCAN": -21.3, "PBEsol": -19.2}, {"member": "In_Ga, S = 2", "note": "on site 2 of Ga's 2 kinds (6 O at a mean 2.00 Å in the crystal) and site 2 of Ga's 2 kinds (6 O at a mean 2.00 Å in the crystal); another state is close", "HSE06": -30.4, "DD-PBE0": -30.5, "r²SCAN": -32.6, "PBEsol": -29.3}, {"member": "Li_Ga, S = 3", "note": "on site 1 of Ga's 2 kinds (4 O at a mean 1.84 Å in the crystal) and site 2 of Ga's 2 kinds (6 O at a mean 2.00 Å in the crystal)", "HSE06": -52.2, "DD-PBE0": -52.9, "r²SCAN": -55.9, "PBEsol": -37.2}, {"member": "Li_i, S = 5/2", "note": "on site 2 of Ga's 2 kinds (6 O at a mean 2.00 Å in the crystal)", "HSE06": -19.6, "DD-PBE0": -19.6, "r²SCAN": -21.7, "PBEsol": -19.5}, {"member": "Mg_Ga, S = 3/2", "note": "on site 2 of Ga's 2 kinds (6 O at a mean 2.00 Å in the crystal) and site 2 of Ga's 2 kinds (6 O at a mean 2.00 Å in the crystal); another state is close", "HSE06": -28.6, "DD-PBE0": -29.2, "r²SCAN": -29.4, "PBEsol": -22.6}, {"member": "N_O, S = 5/2", "note": "on site 2 of Ga's 2 kinds (6 O at a mean 2.00 Å in the crystal) and site 3 of O's 3 kinds (3 Ga at a mean 1.87 Å in the crystal)", "HSE06": -17.8, "DD-PBE0": -17.9, "r²SCAN": -20.1, "PBEsol": -16.8}, {"member": "Si_Ga, S = 5/2", "note": "on site 1 of Ga's 2 kinds (4 O at a mean 1.84 Å in the crystal) and site 2 of Ga's 2 kinds (6 O at a mean 2.00 Å in the crystal)", "HSE06": -20.4, "DD-PBE0": -20.3, "r²SCAN": -22.5, "PBEsol": -20.4}, {"member": "Sn_Ga, S = 5/2", "note": "on site 2 of Ga's 2 kinds (6 O at a mean 2.00 Å in the crystal) and site 2 of Ga's 2 kinds (6 O at a mean 2.00 Å in the crystal)", "HSE06": -20.3, "DD-PBE0": -20.3, "r²SCAN": -22.5, "PBEsol": -20.1}, {"member": "Zn_Ga, S = 3/2", "note": "on site 1 of Ga's 2 kinds (4 O at a mean 1.84 Å in the crystal) and site 2 of Ga's 2 kinds (6 O at a mean 2.00 Å in the crystal); another state is close", "HSE06": -36.5, "DD-PBE0": -37.0, "r²SCAN": -35.7, "PBEsol": -26.0}, {"member": "Zr_Ga, S = 5/2", "note": "on site 2 of Ga's 2 kinds (6 O at a mean 2.00 Å in the crystal) and site 2 of Ga's 2 kinds (6 O at a mean 2.00 Å in the crystal); a small coupling of Zr is rough", "HSE06": -19.3, "DD-PBE0": -19.3, "r²SCAN": -21.6, "PBEsol": -18.0}], "agreement": {"margin": 1.0, "all methods": {"on_each_member's_sign": {"agree": 17, "disagree": 0}, "on_each_pair's_order": {"agree": 87, "disagree": 1, "too_close_to_tell": 48}}, "DD-PBE0 against HSE06": {"on_each_member's_sign": {"agree": 17, "disagree": 0}, "on_each_pair's_order": {"agree": 95, "disagree": 0, "too_close_to_tell": 41}, "mean_difference": -0.147, "mean_absolute_difference_as_percent_of_the_mean_size": 0.7, "mean_absolute_difference_in_changes_between_members_as_percent_of_their_mean_size": 3.1}, "r²SCAN against HSE06": {"on_each_member's_sign": {"agree": 17, "disagree": 0}, "on_each_pair's_order": {"agree": 96, "disagree": 0, "too_close_to_tell": 40}, "mean_difference": -1.98, "mean_absolute_difference_as_percent_of_the_mean_size": 8.4, "mean_absolute_difference_in_changes_between_members_as_percent_of_their_mean_size": 9.9}, "PBEsol against HSE06": {"on_each_member's_sign": {"agree": 17, "disagree": 0}, "on_each_pair's_order": {"agree": 89, "disagree": 1, "too_close_to_tell": 46}, "mean_difference": 2.83, "mean_absolute_difference_as_percent_of_the_mean_size": 11.6, "mean_absolute_difference_in_changes_between_members_as_percent_of_their_mean_size": 48.7}}}]}